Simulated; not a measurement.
{"formula": "Ca2Bi2O7", "space_group": "Imma", "property": "pair of antisites", "of": {"defect": "Bi and Ca on each other's sites", "charge": 0}, "method": {"name": "r²SCAN supercell, relaxed in a fixed cell", "program": "dft", "known_error": "It wasn't checked against measurement; in our tests larger cells changed it by up to 0.52 eV, and may change it by more where the two atoms aren't neighbours or leave their sites."}, "notes": ["Only the neutral defect was calculated, though in a crystal with a gap a charged one may cost less.", "An element's sites are numbered in the order in which the structure lists them.", "The values leave out spin–orbit coupling."], "values": {"energy_to_exchange_two_nearby_atoms_eV": null}, "structure": {"cell": {"a": 7.655, "b": 10.629, "c": 7.642}, "sites": [["Ca", "4a", 0, 0, 0], ["Ca", "4c", 0.25, 0.25, 0.25], ["Bi", "4b", 0, 0, 0.5], ["Bi", "4d", 0.25, 0.25, 0.75], ["O", "4e", 0, 0.25, 0.8531], ["O", "8h", 0, 0.0971, 0.2641], ["O", "16j", 0.2177, 0.1182, 0.5525]], "relaxed_in": "r²SCAN", "starting_structure": "a guess, made by putting other elements into another crystal's structure, and relaxing or resizing it with learned potentials"}, "ground_state": {"method": "r²SCAN", "program": "dft", "energy_above_hull_meV_per_atom": 0, "magnetic_order": "none"}, "notes_on_the_results": {"notes": ["Its energy isn't settled. The crystal itself has a lower form, into which the defect lets it relax. With both atoms back on their own sites, the supercell of 88 atoms relaxes to 4 meV per atom under the crystal, or 0.32 eV in all. There O has moved furthest, by 0.34 Å, and to within 0.1 Å the space group is Pnma. In a supercell of 88 atoms that repeats every 10.8 Å, the calculation gave 2.44 eV for the exchange of Bi1–Ca1 (3.82 Å). The swap is set against the supercell relaxed without it, which lies 0.32 eV under the undistorted crystal. A lone swap's energy in this crystal may be very different, so nothing here counts as a value. A learned potential (PET-OMat) finds the crystal itself ready to distort, as DFT does, so DFT started from the undistorted crystal. Other minima weren't looked for, and one may be lower.", "The remaining notes are on the crystal's structure and ground state.", "At its size, the gap in r²SCAN is typically 20 to 40% too narrow, by our tests, and can be under half the real one."]}, "run_times": {"this_property": ["The learned potential PET-OMat, relaxations of a supercell with an antisite pair (88 atoms, 4 defect positions): 61 s on 16 vCPUs (AMD EPYC).", "r²SCAN relaxation in a fixed cell, 5 runs (88 atoms, 9 k-points): from 54 s (6 steps) to 2.3 min (11 steps) on 16 vCPUs (AMD EPYC), summing to 8.9 min.", "r²SCAN single point, 12 runs (88 atoms): from 32 s (16 k-points) to 76 s (9 k-points, spin-polarised) on 16 vCPUs (AMD EPYC), summing to 12 min.", "r²SCAN single point, 2 runs (22 atoms): 12 s (36 k-points) and 16 s (4×4×4 k-mesh) on 4 vCPUs (AMD EPYC).", "Together these used 6.0 vCPU-hours.", "Its runs, timed or not, include those on the perfect crystal."]}}